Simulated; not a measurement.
{"material": "P2₁3 CoSi(110) on Fd-3m Lu₂Sn₂O₇(110)", "family": "metals on semiconductors and insulators", "design": {"substrate": "Lu2Sn2O7", "film": "CoSi", "fit": 1}, "method": "One abrupt interface between two stoichiometric slabs in vacuum, at 0 K, with the film strained to the substrate. Indices are on the axes of each space group's standard setting. Each crystal was relaxed beforehand in r²SCAN+rVV10 in VASP. The learned potential PET-MAD ranked its faces and endings, and with D3 chose the arrangement, and but for magnetic metals and some other magnets set the film's thinning and inner displacements and each slab's far face, which DFT holds as they are. r²SCAN+rVV10 in our DFT code (PAW, 480 eV, dipole correction) relaxed up to 6 Å on each side of the interface, and the same atoms of each slab alone, for up to three pairs of endings. The values are those of the pair with the highest work of separation less the cost of its two cuts, which is the potential's less what the bare slabs gain in DFT. Band edges are those of the unstrained bulk crystals in HSE06, plus any spin–orbit shift from r²SCAN in VASP, lined up by the atoms' potentials in each slab's middle, and followed to the interface along any field there.", "check_against_measurements": {"summary": "The barriers were compared with published measurements on 249 pairs, whatever face was measured and with a pair's two barriers related by its measured gap, and were 0.45 eV off for electrons and 0.53 for holes (root mean square), with the largest misses on wide gaps. Their differences between two substrates under one metal beat predicting none, though for electrons only narrowly without the gaps of over 5 eV, but those between two metals on one substrate didn't: they were 0.44 eV off against 0.38, though 70% of those measured at 0.2 eV or more had the right sign. The works were compared with those of 62 pairs, mostly from liquid drops on ceramics or glass and then raised by 28% (the median by which the solid metals' calculated surface energies exceed their liquids' measured surface tensions), and were 0.76 J/m² too high on average, most of all on nitrides, SiC and diamond, and their differences were worse than predicting none (1.04 against 0.54 J/m²). The dipole is unchecked. Where two metals' barriers were calculated to differ by 0.65 eV or more, the measured difference was typically a third of that, so a ranking of metals is the calculation's, and may not hold in real contacts. The 25 electron barriers that were calculated at 0.6 eV or less, with 1.5 eV or more for holes, were 0.5 eV too low on average. About a fifth of the library was added after this comparison: most of its magnets, ordered alloys and semimetals, every crystal of over 24 atoms, and those with Pr, Nd or a noble gas. Eleven electron barriers with those metals, seven of them Cr's, were then 0.77 eV off, or 0.43 without Cr on BN, which was 2.2 eV too low. Three more were stopped unfinished.", "properties": {"electron barrier": {"bar": "missed, with an error in a change of substrate of 0.63 eV, against a bar of 0.40 and 1.31 for predicting no change", "least_change_taken_as_resolved": "0.65 eV"}, "hole barrier": {"bar": "missed, with an error in a change of substrate of 0.80 eV, against a bar of 0.40 and 1.71 for predicting no change", "least_change_taken_as_resolved": "0.8 eV"}}, "failed": {"a barrier's change between two metals on one substrate": "an error of 0.44 eV, against a bar of 0.40 and 0.38 for predicting no change", "work of separation": "an error in a change of 1.04 J/m², against a bar of 0.45 and 0.54 for predicting no change"}}, "known_limit": "Against measurements of liquid metals on crystals with a gap, this method's works of separation did worse than predicting no change. They are those of ideal, clean faces, and can be many times the measured ones, above all on diamond, SiC and nitrides. Where our DFT code holds a lanthanide's 4f shell in the core, it uses pslibrary's PAW files with an added f projector. That projector was set by agreement with VASP, so a repeat in VASP isn't wholly independent.", "warnings": ["The 4f electrons of Lu are held in the core, as for a trivalent atom, by pslibrary's PAW files with an added f projector that was set by agreement with VASP.", "Nothing tests how far the two crystals would react in time, or whether this interface could be grown. Other faces, endings or oxygen contents can give very different values."], "caution": "Some of these results are doubtful; see the notes after them.", "substrate": {"formula": "Lu2Sn2O7", "space_group": "Fd-3m", "lattice_lengths_A": [10.24, 10.24, 10.24], "face": "(110)", "cells_in_the_ending": 1, "outer_planes_before_relaxing": "LuSnO₂, O₂ at 0.5 Å, Lu₂Sn₂O₆ at 2.0 Å (the cut goes through a plane of Lu₂Sn₂O₄, and leaves it partly filled, with LuSnO₂)", "on_the_relaxed_bare_face": "each element's outermost atom lies at a depth of 0.0 Å for O, 0.1 Å for Sn and 0.3 Å for Lu", "hse06_gap_eV": 4.45, "r2scan_rvv10_gap_without_spin_orbit_coupling_eV": 3.46, "spin_orbit_coupling_included": true, "bare_ionisation_energy_eV": 7.24, "bare_electron_affinity_eV": 2.78}, "film": {"formula": "CoSi", "space_group": "P2_13", "lattice_lengths_A": [4.376, 4.376, 4.376], "face": "(110)", "cells_in_the_ending": 1, "outer_planes_before_relaxing": "Si, CoSi at 0.6 Å, Co₂ at 1.4 Å, CoSi at 2.1 Å", "on_the_relaxed_bare_face": "each element's outermost atom lies at a depth of 0.0 Å for Si and 0.6 Å for Co", "note": "The lattice lengths are the unstrained crystal's, and the bare levels the strained film's.", "bare_work_function_eV": 4.95}, "fit": "3 cells of CoSi(110) on 1 of Lu₂Sn₂O₇(110), with [1-11] along [1-10], in 74.1 Å² and 206 atoms; the film is strained by −4.5% and −4.5% in the plane and +4.0% along its normal", "values": {"electron_barrier_eV": 0.53, "hole_barrier_eV": 3.92, "work_of_separation_J_per_m2": 1.44, "shortest_distance_across_A": 1.66, "interface_dipole_eV": 1.63}, "standard_errors": {}, "definitions": {"electron_barrier_eV": "The substrate's conduction edge less the Fermi level.", "hole_barrier_eV": "The Fermi level less the substrate's valence edge.", "work_of_separation_J_per_m2": "The energy to part the interface into two relaxed slabs, with the film still strained.", "shortest_distance_across_A": "The shortest distance between an atom of the substrate and one of the film.", "interface_dipole_eV": "How far joining raises the film's levels against the substrate's, from where a common vacuum level puts them."}, "search": ["the learned potential PET-MAD, with D3's dispersion, relaxed 32 placings, and has a work of separation of 1.51 J/m² for this one", "Lu₂Sn₂O₇ ends, before relaxing and in one cell of its face, in LuSnO₂, O₂ at 0.5 Å, Lu₂Sn₂O₆ at 2.0 Å (the cut goes through a plane of Lu₂Sn₂O₄, and leaves it partly filled, with LuSnO₂)", "CoSi ends, before relaxing and in one cell of its face, in Si, CoSi at 0.6 Å, Co₂ at 1.4 Å, CoSi at 2.1 Å", "CoSi is chiral, and the search may have laid it in either hand"], "other_endings": [], "bonding": "shortest distance across 1.66 Å (Si–O, the film's atom first); contacts within 1.17 times their covalent radii and 0.7 Å of both atoms' shortest: Si–O 4.0 per nm² at 1.66–1.84 Å, Co–Sn 1.3 per nm² at 2.36 Å, Co–Lu 1.3 per nm² at 2.95 Å", "structure": {"cell_A": [[7.241, 0.0, 0.0], [0.0, 10.24, 0.0], [0.0, 0.0, 46.08]], "symbols": "O O Lu Sn O O Lu Lu Sn Sn O O O O O O O O O O Lu Lu Sn Sn O O O O Lu Lu Sn Sn O O O O O O O O O O Lu Lu Sn Sn O O O O Lu Lu Sn Sn O O O O O O O O O O Lu Lu Sn Sn O O O O Lu Lu Sn Sn O O O O O O O O O O Lu Lu Sn Sn O O O O Lu Lu Sn Sn O O O O O O O O Lu Sn O O Si Co Si Co Co Co Si Si Si Co Si Co Co Co Si Si Si Co Si Co Co Co Si Si Si Co Si Co Co Co Si Si Si Co Si Co Co Co Si Si Si Co Si Co Co Co Si Si Si Co Si Co Co Co Si Si Si Co Si Co Co Co Si Si Si Co Si Co Co Co Si Si Si Co Si Co Co Co Si Si Si Co Si Co Co Co Si Si Si Co Si Co Co Co Si Si", "substrate_atoms": 110, "positions_from_the_learned_potential_A": [[5.52, 7.59, 6.87], [1.72, 7.59, 6.87], [3.62, 8.93, 7.18], [7.24, 8.69, 7.07], [1.47, 10.15, 7.21], [5.76, 10.15, 7.21], [1.82, 6.45, 8.88], [5.42, 6.45, 8.88], [1.73, 1.21, 8.73], [5.51, 1.21, 8.73], [3.62, 7.94, 8.97], [7.24, 5.31, 8.93], [7.24, 2.2, 8.66], [3.62, 0.84, 8.22], [7.24, 8.06, 8.94], [3.62, 5.1, 8.72], [1.66, 0.01, 10.36], [2.06, 2.61, 10.18], [5.17, 2.61, 10.18], [5.58, 0.01, 10.36], [7.24, 3.9, 10.49], [3.62, 8.85, 10.87], [0.0, 9.01, 10.68], [3.62, 3.92, 10.41], [5.68, 7.73, 10.99], [5.18, 5.11, 10.92], [2.05, 5.11, 10.92], [1.56, 7.73, 10.99], [5.41, 1.36, 12.44], [1.83, 1.36, 12.43], [5.45, 6.37, 12.48], [1.79, 6.37, 12.48], [7.24, 2.58, 12.41], [3.62, 0.04, 12.51], [3.62, 7.31, 12.51], [7.24, 5.46, 12.49], [3.62, 2.96, 12.37], [0.0, 9.95, 12.45], [5.19, 5.12, 14.04], [5.67, 7.68, 14.04], [1.57, 7.68, 14.04], [2.05, 5.12, 14.04], [3.62, 8.96, 14.28], [0.0, 3.84, 14.28], [3.62, 3.84, 14.28], [0.0, 8.96, 14.28], [2.05, 2.56, 14.52], [1.57, 0.0, 14.52], [5.67, 10.24, 14.52], [5.19, 2.56, 14.52], [1.81, 6.4, 16.09], [5.43, 6.4, 16.09], [1.81, 1.28, 16.09], [5.43, 1.28, 16.09], [3.62, 7.68, 16.09], [0.0, 5.12, 16.09], [0.0, 2.22, 16.09], [3.62, 0.34, 16.09], [0.0, 8.02, 16.09], [3.62, 4.78, 16.09], [1.57, 0.0, 17.66], [2.05, 2.56, 17.66], [5.19, 2.56, 17.66], [5.67, 0.0, 17.66], [0.0, 3.84, 17.9], [3.62, 8.96, 17.9], [0.0, 8.96, 17.9], [3.62, 3.84, 17.9], [5.67, 7.68, 18.14], [5.19, 5.12, 18.14], [2.05, 5.12, 18.14], [1.57, 7.68, 18.14], [5.42, 1.32, 19.69], [1.81, 1.33, 19.65], [5.45, 6.38, 19.68], [1.8, 6.39, 19.69], [7.24, 2.56, 19.74], [3.6, 0.04, 19.67], [3.62, 7.32, 19.69], [0.0, 5.45, 19.72], [3.61, 2.92, 19.81], [0.03, 9.9, 19.77], [5.16, 5.08, 21.21], [5.72, 7.68, 21.23], [1.55, 7.7, 21.23], [2.08, 5.1, 21.22], [3.62, 8.85, 21.31], [0.02, 3.95, 21.57], [3.61, 3.85, 21.71], [0.0, 8.98, 21.59], [1.98, 2.62, 22.03], [1.63, 10.2, 21.97], [5.57, 10.22, 21.81], [5.23, 2.61, 21.98], [1.88, 6.4, 23.24], [5.38, 6.35, 23.17], [1.69, 1.25, 23.51], [5.48, 1.22, 23.4], [3.67, 7.92, 23.17], [0.02, 5.29, 23.19], [7.2, 2.12, 23.82], [3.57, 0.91, 23.98], [0.06, 8.01, 23.42], [3.63, 5.02, 23.39], [1.47, 10.03, 25.12], [5.65, 9.98, 24.76], [3.67, 9.04, 24.97], [6.99, 8.6, 25.28], [5.23, 7.22, 25.29], [2.29, 7.26, 25.3], [3.05, 5.97, 39.21], [6.22, 1.18, 38.6], [5.44, 3.24, 38.71], [6.26, 5.17, 37.95], [3.79, 4.38, 37.74], [7.23, 3.0, 37.02], [4.61, 6.41, 37.17], [5.5, 1.63, 36.47], [5.47, 4.2, 36.1], [3.8, 2.86, 35.45], [3.08, 4.93, 35.52], [3.81, 6.91, 34.82], [6.21, 2.67, 34.55], [4.8, 4.72, 33.91], [7.0, 4.72, 33.87], [3.08, 3.34, 33.3], [3.08, 5.91, 32.91], [6.22, 1.15, 32.28], [5.49, 3.23, 32.33], [6.22, 5.22, 31.66], [3.79, 4.37, 31.4], [7.21, 3.0, 30.75], [4.58, 6.45, 30.67], [5.51, 1.61, 30.09], [5.51, 4.22, 29.74], [3.82, 2.89, 29.21], [3.06, 4.95, 29.08], [3.79, 6.91, 28.43], [6.16, 2.7, 28.24], [4.84, 4.72, 27.63], [7.03, 4.71, 27.47], [3.17, 3.38, 27.02], [5.46, 9.39, 39.21], [1.39, 4.59, 38.6], [0.62, 6.65, 38.71], [1.43, 8.58, 37.95], [6.2, 7.79, 37.74], [2.4, 6.41, 37.02], [7.02, 9.82, 37.17], [0.67, 5.04, 36.47], [0.65, 7.62, 36.1], [6.21, 6.27, 35.45], [5.49, 8.34, 35.52], [6.22, 0.09, 34.82], [1.38, 6.08, 34.55], [7.21, 8.13, 33.91], [2.17, 8.13, 33.87], [5.49, 6.76, 33.3], [5.5, 9.32, 32.91], [1.39, 4.57, 32.3], [0.66, 6.65, 32.32], [1.4, 8.63, 31.65], [6.2, 7.78, 31.39], [2.4, 6.44, 30.75], [6.98, 9.84, 30.67], [0.66, 5.03, 30.15], [0.66, 7.65, 29.73], [6.2, 6.33, 29.13], [5.41, 8.39, 28.91], [6.23, 0.09, 28.45], [1.31, 6.05, 28.33], [0.12, 8.16, 27.58], [2.23, 7.45, 26.92], [5.41, 6.73, 26.9], [0.63, 2.56, 39.21], [3.8, 8.01, 38.6], [3.03, 10.06, 38.71], [3.85, 1.76, 37.95], [1.38, 0.96, 37.74], [4.81, 9.83, 37.02], [2.2, 3.0, 37.17], [3.08, 8.46, 36.47], [3.06, 0.79, 36.1], [1.38, 9.69, 35.45], [0.66, 1.51, 35.52], [1.4, 3.5, 34.82], [3.79, 9.49, 34.55], [2.39, 1.3, 33.91], [4.59, 1.31, 33.87], [0.67, 10.17, 33.3], [0.67, 2.49, 32.91], [3.8, 7.99, 32.27], [3.07, 10.05, 32.33], [3.82, 1.79, 31.65], [1.37, 0.96, 31.4], [4.79, 9.81, 30.72], [2.16, 3.01, 30.69], [3.08, 8.46, 30.02], [3.1, 0.76, 29.74], [1.38, 9.74, 29.19], [0.62, 1.55, 29.03], [1.41, 3.51, 28.48], [3.6, 9.45, 27.98], [2.45, 1.38, 27.71], [4.62, 1.28, 27.49], [1.5, 9.87, 26.91]], "relaxed_positions_A": [[5.52, 7.59, 6.87], [1.72, 7.59, 6.87], [3.62, 8.93, 7.18], [7.24, 8.69, 7.07], [1.47, 10.15, 7.21], [5.76, 10.15, 7.21], [1.82, 6.45, 8.88], [5.42, 6.45, 8.88], [1.73, 1.21, 8.73], [5.51, 1.21, 8.73], [3.62, 7.94, 8.97], [7.24, 5.31, 8.93], [7.24, 2.2, 8.66], [3.62, 0.84, 8.22], [7.24, 8.06, 8.94], [3.62, 5.1, 8.72], [1.66, 0.01, 10.36], [2.06, 2.61, 10.18], [5.17, 2.61, 10.18], [5.58, 0.01, 10.36], [7.24, 3.9, 10.49], [3.62, 8.85, 10.87], [0.0, 9.01, 10.68], [3.62, 3.92, 10.41], [5.68, 7.73, 10.99], [5.18, 5.11, 10.92], [2.05, 5.11, 10.92], [1.56, 7.73, 10.99], [5.41, 1.36, 12.44], [1.83, 1.36, 12.43], [5.45, 6.37, 12.48], [1.79, 6.37, 12.48], [7.24, 2.58, 12.41], [3.62, 0.04, 12.51], [3.62, 7.31, 12.51], [7.24, 5.46, 12.49], [3.62, 2.96, 12.37], [0.0, 9.95, 12.45], [5.19, 5.12, 14.04], [5.67, 7.68, 14.04], [1.57, 7.68, 14.04], [2.05, 5.12, 14.04], [3.62, 8.96, 14.28], [0.0, 3.84, 14.28], [3.62, 3.84, 14.28], [0.0, 8.96, 14.28], [2.05, 2.56, 14.52], [1.57, 0.0, 14.52], [5.67, 10.24, 14.52], [5.19, 2.56, 14.52], [1.81, 6.4, 16.09], [5.43, 6.4, 16.09], [1.81, 1.28, 16.09], [5.43, 1.28, 16.09], [3.62, 7.68, 16.09], [0.0, 5.12, 16.09], [0.0, 2.22, 16.09], [3.62, 0.34, 16.09], [0.0, 8.02, 16.09], [3.62, 4.78, 16.09], [1.57, 0.0, 17.66], [2.05, 2.56, 17.66], [5.19, 2.56, 17.66], [5.67, 0.0, 17.66], [0.0, 3.84, 17.9], [3.62, 8.96, 17.9], [0.0, 8.96, 17.9], [3.62, 3.84, 17.9], [5.67, 7.68, 18.14], [5.19, 5.12, 18.14], [2.05, 5.12, 18.14], [1.57, 7.68, 18.14], [5.41, 1.33, 19.7], [1.81, 1.33, 19.67], [5.45, 6.38, 19.68], [1.79, 6.38, 19.69], [7.24, 2.56, 19.71], [3.6, 0.04, 19.63], [3.63, 7.34, 19.67], [0.0, 5.44, 19.68], [3.6, 2.9, 19.79], [0.04, 9.92, 19.75], [5.17, 5.08, 21.2], [5.71, 7.68, 21.22], [1.55, 7.71, 21.21], [2.06, 5.1, 21.21], [3.61, 8.85, 21.28], [0.02, 3.92, 21.58], [3.6, 3.86, 21.68], [0.0, 8.98, 21.57], [1.99, 2.61, 21.96], [1.63, 10.22, 21.91], [5.55, 10.23, 21.73], [5.21, 2.6, 21.89], [1.88, 6.41, 23.23], [5.37, 6.35, 23.14], [1.69, 1.27, 23.47], [5.46, 1.22, 23.34], [3.65, 7.89, 23.1], [0.01, 5.31, 23.12], [7.18, 2.16, 23.59], [3.58, 0.85, 23.87], [0.06, 7.98, 23.37], [3.62, 5.04, 23.35], [1.45, 10.04, 25.02], [5.65, 9.94, 24.63], [3.66, 9.02, 24.89], [6.99, 8.58, 25.24], [5.2, 7.24, 25.22], [2.27, 7.29, 25.24], [3.07, 5.97, 39.21], [6.24, 1.18, 38.6], [5.46, 3.24, 38.71], [6.28, 5.17, 37.95], [3.81, 4.37, 37.74], [7.25, 3.0, 37.03], [4.63, 6.41, 37.17], [5.52, 1.63, 36.47], [5.49, 4.2, 36.1], [3.82, 2.86, 35.46], [3.1, 4.92, 35.52], [3.83, 6.91, 34.82], [6.23, 2.66, 34.55], [4.82, 4.71, 33.91], [7.02, 4.72, 33.87], [3.1, 3.34, 33.3], [3.1, 5.9, 32.91], [6.23, 1.15, 32.24], [5.49, 3.23, 32.31], [6.24, 5.21, 31.66], [3.8, 4.37, 31.35], [7.23, 3.01, 30.71], [4.6, 6.43, 30.64], [5.52, 1.62, 30.06], [5.52, 4.23, 29.7], [3.84, 2.89, 29.11], [3.07, 4.96, 29.05], [3.8, 6.9, 28.35], [6.17, 2.68, 28.18], [4.87, 4.74, 27.58], [7.06, 4.7, 27.38], [3.2, 3.39, 26.9], [5.48, 9.38, 39.21], [1.41, 4.59, 38.6], [0.64, 6.65, 38.71], [1.45, 8.58, 37.95], [6.22, 7.79, 37.74], [2.42, 6.41, 37.03], [7.04, 9.82, 37.17], [0.69, 5.04, 36.47], [0.67, 7.61, 36.1], [6.23, 6.27, 35.46], [5.51, 8.34, 35.52], [6.24, 0.08, 34.82], [1.4, 6.08, 34.55], [7.23, 8.13, 33.91], [2.19, 8.13, 33.87], [5.51, 6.75, 33.3], [5.52, 9.32, 32.91], [1.4, 4.57, 32.26], [0.67, 6.65, 32.31], [1.42, 8.63, 31.65], [6.21, 7.78, 31.35], [2.41, 6.44, 30.7], [7.0, 9.84, 30.64], [0.67, 5.04, 30.1], [0.67, 7.65, 29.69], [6.19, 6.34, 29.04], [5.4, 8.42, 28.9], [6.26, 0.08, 28.38], [1.31, 6.06, 28.26], [0.11, 8.19, 27.54], [2.23, 7.52, 26.89], [5.44, 6.74, 26.83], [0.65, 2.56, 39.21], [3.83, 8.0, 38.6], [3.05, 10.06, 38.71], [3.87, 1.75, 37.95], [1.4, 0.96, 37.74], [4.83, 9.82, 37.03], [2.22, 2.99, 37.17], [3.11, 8.45, 36.47], [3.08, 0.79, 36.1], [1.4, 9.68, 35.46], [0.68, 1.51, 35.52], [1.42, 3.5, 34.82], [3.81, 9.49, 34.55], [2.41, 1.3, 33.91], [4.61, 1.3, 33.87], [0.69, 10.17, 33.3], [0.69, 2.49, 32.91], [3.81, 7.99, 32.23], [3.08, 10.06, 32.31], [3.83, 1.79, 31.64], [1.38, 0.95, 31.35], [4.8, 9.81, 30.68], [2.19, 3.0, 30.65], [3.09, 8.47, 29.98], [3.13, 0.76, 29.68], [1.39, 9.74, 29.13], [0.65, 1.56, 29.0], [1.43, 3.5, 28.39], [3.57, 9.4, 27.82], [2.49, 1.39, 27.62], [4.65, 1.26, 27.4], [1.42, 9.97, 26.85]], "largest_force_eV_per_A": 0.053}, "notes_on_the_results": {"warnings": ["The slab of Lu₂Sn₂O₇ carries a field, by which its levels are put 0.22 eV lower at the interface than in its middle. The values are less sure for that.", "Lu₂Sn₂O₇'s bare levels, and so the dipole, are those of its partly filled plane, and may be far from a real surface's. So may the line-up, where the crystals hardly bond.", "The crystals have begun to react or mix, and the values include that. These atoms have lost at least half of their shortest bonds to their own crystal, and are bonded to the other: 1 O of Lu₂Sn₂O₇ (from Sn to Si)."]}, "run_times": ["structure search with the learned potential PET-MAD and D3 (206 atoms): 544 s on 16 vCPUs (Intel Xeon).", "r²SCAN+rVV10 potentials and edges of a bulk crystal in our DFT code (22 atoms): 13 s on 16 vCPUs (Intel Xeon).", "HSE06 band edges of a bulk crystal in our DFT code (22 atoms): 126 s on 60 vCPUs (AMD EPYC).", "r²SCAN+rVV10 relaxation of a slab in our DFT code, 2 runs (110 to 206 atoms): 259 to 9,991 s each on 16 vCPUs (Intel Xeon).", "r²SCAN+rVV10 single point of a slab in our DFT code (206 atoms): 2,405 s on 60 vCPUs (Intel Xeon).", "r²SCAN+rVV10 single point of a slab in our DFT code (110 atoms): 880 s on 16 vCPUs (Intel Xeon).", "r²SCAN+rVV10 relaxation of a slab in our DFT code (96 atoms): 171 s on 16 vCPUs (Intel Xeon).", "r²SCAN+rVV10 single point of a slab in our DFT code (96 atoms): 161 s on 16 vCPUs (Intel Xeon)."]}